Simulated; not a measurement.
{"material": "I4/mcm Ta₅Si₃(110) on F-43m ZnTe(110)", "family": "metals on semiconductors and insulators", "design": {"substrate": "ZnTe", "film": "Ta5Si3", "fit": 1}, "method": "One abrupt interface between two stoichiometric slabs in vacuum, at 0 K, with the film strained to the substrate. Indices are on the axes of each space group's standard setting. Each crystal was relaxed beforehand in r²SCAN+rVV10 in VASP. The learned potential PET-MAD ranked its faces and endings, and with D3 chose the arrangement, and but for magnetic metals and some other magnets set the film's thinning and inner displacements and each slab's far face, which DFT holds as they are. r²SCAN+rVV10 in our DFT code (PAW, 480 eV, dipole correction) relaxed up to 6 Å on each side of the interface, and the same atoms of each slab alone, for up to three pairs of endings. The values are those of the pair with the highest work of separation less the cost of its two cuts, which is the potential's less what the bare slabs gain in DFT. Band edges are those of the unstrained bulk crystals in HSE06, plus any spin–orbit shift from r²SCAN in VASP, lined up by the atoms' potentials in each slab's middle, and followed to the interface along any field there.", "check_against_measurements": {"summary": "The barriers were compared with published measurements on 249 pairs, whatever face was measured and with a pair's two barriers related by its measured gap, and were 0.45 eV off for electrons and 0.53 for holes (root mean square), with the largest misses on wide gaps. Their differences between two substrates under one metal beat predicting none, though for electrons only narrowly without the gaps of over 5 eV, but those between two metals on one substrate didn't: they were 0.44 eV off against 0.38, though 70% of those measured at 0.2 eV or more had the right sign. The works were compared with those of 62 pairs, mostly from liquid drops on ceramics or glass and then raised by 28% (the median by which the solid metals' calculated surface energies exceed their liquids' measured surface tensions), and were 0.76 J/m² too high on average, most of all on nitrides, SiC and diamond, and their differences were worse than predicting none (1.04 against 0.54 J/m²). The dipole is unchecked. Where two metals' barriers were calculated to differ by 0.65 eV or more, the measured difference was typically a third of that, so a ranking of metals is the calculation's, and may not hold in real contacts. The 25 electron barriers that were calculated at 0.6 eV or less, with 1.5 eV or more for holes, were 0.5 eV too low on average. About a fifth of the library was added after this comparison: most of its magnets, ordered alloys and semimetals, every crystal of over 24 atoms, and those with Pr, Nd or a noble gas. Eleven electron barriers with those metals, seven of them Cr's, were then 0.77 eV off, or 0.43 without Cr on BN, which was 2.2 eV too low. Three more were stopped unfinished.", "properties": {"electron barrier": {"bar": "missed, with an error in a change of substrate of 0.63 eV, against a bar of 0.40 and 1.31 for predicting no change", "least_change_taken_as_resolved": "0.65 eV"}, "hole barrier": {"bar": "missed, with an error in a change of substrate of 0.80 eV, against a bar of 0.40 and 1.71 for predicting no change", "least_change_taken_as_resolved": "0.8 eV"}}, "failed": {"a barrier's change between two metals on one substrate": "an error of 0.44 eV, against a bar of 0.40 and 0.38 for predicting no change", "work of separation": "an error in a change of 1.04 J/m², against a bar of 0.45 and 0.54 for predicting no change"}}, "known_limit": "Against measurements of liquid metals on crystals with a gap, this method's works of separation did worse than predicting no change. They are those of ideal, clean faces, and can be many times the measured ones, above all on diamond, SiC and nitrides. Our DFT code often warns that a k-mesh, which is shifted off Γ, lacks the crystal's symmetry. For 107 bulk crystals with that warning, the HSE06 gaps were within 0.1 eV of VASP's. Its effect on the slabs is untested.", "warnings": ["Nothing tests how far the two crystals would react in time, or whether this interface could be grown. Other faces, endings or oxygen contents can give very different values."], "caution": "Some of these results are doubtful; see the notes after them.", "substrate": {"formula": "ZnTe", "space_group": "F-43m", "lattice_lengths_A": [6.085, 6.085, 6.085], "face": "(110)", "cells_in_the_ending": 1, "outer_planes_before_relaxing": "ZnTe, ZnTe at 2.2 Å", "on_the_relaxed_bare_face": "each element's outermost atom lies at a depth of 0.0 Å for Te and 0.7 Å for Zn", "hse06_gap_eV": 2.03, "r2scan_rvv10_gap_without_spin_orbit_coupling_eV": 1.83, "spin_orbit_coupling_included": true, "bare_ionisation_energy_eV": 5.37, "bare_electron_affinity_eV": 3.34}, "film": {"formula": "Ta5Si3", "space_group": "I4/mcm", "lattice_lengths_A": [9.935, 9.935, 5.081], "face": "(110)", "cells_in_the_ending": 1, "outer_planes_before_relaxing": "Ta₂, Ta₂Si at 1.0 Å, Si₂ at 2.1 Å", "on_the_relaxed_bare_face": "each element's outermost atom lies at a depth of 0.0 Å for Ta and 0.6 Å for Si", "note": "The lattice lengths are the unstrained crystal's, and the bare levels the strained film's.", "bare_work_function_eV": 4.23}, "fit": "3 cells of Ta₅Si₃(110) on 4 of ZnTe(110), with [1-11] along [1-1-2], in 104.7 Å² and 168 atoms; the film is strained by +0.0% and −2.2% in the plane and +0.7% along its normal", "values": {"electron_barrier_eV": 0.98, "hole_barrier_eV": 1.05, "work_of_separation_J_per_m2": 1.99, "shortest_distance_across_A": 2.69, "interface_dipole_eV": -0.08}, "standard_errors": {"work_of_separation_J_per_m2": 0.03, "electron_barrier_eV": 0.03, "hole_barrier_eV": 0.03, "interface_dipole_eV": 0.03, "shortest_distance_across_A": 0.12}, "definitions": {"electron_barrier_eV": "The substrate's conduction edge less the Fermi level.", "hole_barrier_eV": "The Fermi level less the substrate's valence edge.", "work_of_separation_J_per_m2": "The energy to part the interface into two relaxed slabs, with the film still strained.", "shortest_distance_across_A": "The shortest distance between an atom of the substrate and one of the film.", "interface_dipole_eV": "How far joining raises the film's levels against the substrate's, from where a common vacuum level puts them.", "standard_errors": "Rough allowances for tied endings, a field in a slab, charge in r²SCAN's bands or a semimetal's gap on the k-mesh. They aren't statistical, and leave out the method's own error."}, "search": ["the learned potential PET-MAD, with D3's dispersion, relaxed 30 placings of 3 pairs of endings, and has a work of separation of 2.12 J/m² for this one", "ZnTe ends, before relaxing and in one cell of its face, in ZnTe, ZnTe at 2.2 Å", "Ta₅Si₃ ends, before relaxing and in one cell of its face, in Ta₂, Ta₂Si at 1.0 Å, Si₂ at 2.1 Å"], "other_endings": ["in the same DFT with Ta₅Si₃ ending in Ta₂Si, Ta₂ at 1.1 Å, Ta₂Si₂ at 2.5 Å, which ranks 0.02 J/m² behind: electron barrier 0.91 eV, hole barrier 1.12 eV, dipole −0.15 eV and work of separation 1.94 J/m², with a bare work function of 4.10 eV for Ta₅Si₃ and Si–Zn nearest across (its joined cell's furthest atom, of Zn, moved 1.70 Å; less sure, for a rearranged joined cell and the start of a reaction or of mixing)", "in the same DFT with Ta₅Si₃ ending in Si₂, Ta₂Si at 1.1 Å, Ta₂ at 2.1 Å, which ranks 1.11 J/m² behind: electron barrier 1.09 eV, hole barrier 0.94 eV, dipole +0.47 eV and work of separation 0.84 J/m², with a bare work function of 4.90 eV for Ta₅Si₃ and Si–Zn nearest across (its joined cell's furthest atom, of Zn, moved 1.04 Å)", "another pair of endings ties with the first, in this ranking or in the potential's alone, so its values could have come first"], "bonding": "shortest distance across 2.69 Å (Ta–Te, the film's atom first); contacts within 1.17 times their covalent radii and 0.7 Å of both atoms' shortest: Ta–Te 9.5 per nm² at 2.69–3.13 Å, Ta–Zn 15.3 per nm² at 2.75–3.26 Å", "structure": {"cell_A": [[4.303, 6.085, 0.0], [-12.909, 6.085, 0.0], [0.0, 0.0, 46.08]], "symbols": "Zn Te Zn Te Zn Te Zn Te Zn Te Zn Te Zn Te Zn Te Zn Te Zn Te Zn Te Zn Te Zn Te Zn Te Zn Te Zn Te Zn Te Zn Te Zn Te Zn Te Zn Te Zn Te Zn Te Zn Te Zn Te Zn Te Zn Te Zn Te Zn Te Zn Te Zn Te Zn Te Zn Te Zn Te Zn Te Zn Te Ta Ta Si Si Ta Ta Si Ta Ta Si Si Ta Ta Si Ta Ta Ta Ta Si Si Ta Ta Si Ta Ta Si Si Ta Ta Si Ta Ta Ta Ta Si Si Ta Ta Si Ta Ta Si Si Ta Ta Si Ta Ta Ta Ta Si Si Ta Ta Si Ta Ta Si Si Ta Ta Si Ta Ta Ta Ta Si Si Ta Ta Si Ta Ta Si Si Ta Ta Si Ta Ta Ta Ta Si Si Ta Ta Si Ta Ta Si Si Ta Ta Si Ta Ta", "substrate_atoms": 72, "positions_from_the_learned_potential_A": [[-8.61, 5.62, 7.76], [-6.46, 10.49, 7.03], [-6.46, 9.14, 9.29], [-8.61, 7.61, 9.4], [-8.61, 12.16, 11.55], [-6.45, 10.63, 11.5], [-6.45, 9.13, 13.67], [-8.61, 7.61, 13.67], [-8.61, 6.09, 15.82], [-6.45, 10.65, 15.82], [-6.45, 9.13, 17.97], [-8.61, 7.61, 17.97], [-8.59, 6.04, 20.08], [-6.47, 10.7, 20.01], [-6.42, 9.06, 22.0], [-8.5, 7.53, 22.31], [-9.03, 8.32, 24.88], [-6.19, 10.81, 23.95], [-4.31, 5.62, 7.76], [-6.46, 4.4, 7.03], [-6.46, 3.06, 9.29], [-4.31, 7.61, 9.4], [-8.61, 6.07, 11.55], [-6.45, 4.55, 11.5], [-2.15, 9.13, 13.67], [-4.3, 7.61, 13.67], [-4.3, 6.09, 15.82], [-6.45, 4.56, 15.82], [-2.15, 9.13, 17.97], [-4.3, 7.61, 17.97], [-4.3, 6.1, 20.15], [-6.43, 4.56, 20.18], [-6.45, 3.07, 22.35], [-4.24, 7.58, 22.43], [-5.31, 8.15, 24.87], [-6.29, 4.56, 24.75], [-8.61, 11.7, 7.76], [2.15, 4.4, 7.03], [2.15, 3.06, 9.29], [-0.0, 1.53, 9.4], [0.0, 6.07, 11.55], [2.15, 4.55, 11.5], [2.15, 3.04, 13.67], [0.0, 1.52, 13.67], [0.0, 0.0, 15.82], [2.15, 4.56, 15.82], [2.15, 3.04, 17.97], [-0.0, 1.52, 17.97], [-0.01, 0.03, 20.13], [2.14, 4.62, 20.01], [-10.66, 8.9, 21.86], [0.05, 1.49, 22.34], [-12.66, 6.24, 24.73], [2.25, 4.64, 23.78], [-0.01, 5.62, 7.76], [-2.15, 4.4, 7.03], [-2.15, 3.06, 9.29], [-0.0, 7.61, 9.4], [-4.3, 6.07, 11.55], [-2.15, 4.55, 11.5], [-2.15, 3.04, 13.67], [-0.0, 7.61, 13.67], [0.0, 6.09, 15.82], [-2.15, 4.56, 15.82], [-2.15, 3.04, 17.97], [-0.0, 7.61, 17.97], [-0.03, 6.12, 20.15], [-2.15, 4.57, 20.17], [-2.14, 2.93, 22.2], [-0.03, 7.57, 22.4], [0.68, 6.6, 24.86], [-2.37, 4.12, 24.76], [1.43, 2.29, 38.92], [-10.05, 6.35, 38.91], [-8.89, 8.68, 39.05], [-12.63, 6.03, 39.04], [-7.29, 6.77, 37.7], [-7.06, 9.97, 37.7], [-9.33, 5.33, 36.67], [-11.93, 6.53, 36.48], [-9.6, 8.18, 36.47], [-8.61, 10.4, 35.56], [-7.18, 8.37, 35.56], [-8.15, 6.17, 34.5], [-6.21, 10.58, 34.5], [-10.76, 7.36, 34.33], [-8.51, 12.0, 33.44], [-8.72, 8.8, 33.44], [-10.05, 6.34, 31.99], [1.43, 2.29, 31.99], [-7.44, 6.67, 31.99], [-6.92, 10.07, 31.99], [-8.72, 8.8, 30.56], [-8.5, 11.99, 30.56], [-10.77, 7.35, 29.69], [-6.18, 10.59, 29.45], [-8.17, 6.15, 29.46], [-7.18, 8.36, 28.5], [-8.6, 10.4, 28.48], [-9.59, 8.19, 27.53], [-11.96, 6.55, 27.48], [-9.33, 5.35, 27.12], [-7.16, 9.87, 26.38], [-7.17, 6.83, 26.45], [-1.44, 6.34, 38.92], [-0.01, 4.32, 38.91], [1.15, 6.65, 39.05], [-2.59, 4.01, 39.04], [2.75, 4.74, 37.7], [-1.33, 1.86, 37.7], [0.71, 3.3, 36.67], [-1.89, 4.5, 36.48], [0.44, 6.15, 36.47], [-2.87, 2.29, 35.56], [2.86, 6.34, 35.56], [1.9, 4.14, 34.5], [-0.47, 2.46, 34.5], [-0.72, 5.33, 34.33], [-2.77, 3.88, 33.44], [1.32, 6.77, 33.44], [-0.01, 4.31, 31.99], [-1.44, 6.34, 31.99], [2.6, 4.64, 31.99], [-1.18, 1.95, 31.99], [1.32, 6.78, 30.56], [-2.77, 3.89, 30.55], [-0.72, 5.33, 29.7], [-0.44, 2.48, 29.44], [1.87, 4.12, 29.45], [2.86, 6.36, 28.5], [-2.88, 2.31, 28.49], [0.46, 6.2, 27.54], [-1.85, 4.52, 27.52], [0.71, 3.28, 27.1], [-1.48, 1.8, 26.43], [2.83, 4.82, 26.41], [-8.61, 4.31, 38.92], [-2.88, 8.38, 38.91], [-6.03, 4.63, 39.05], [-5.46, 8.06, 39.04], [-4.42, 2.71, 37.7], [-4.19, 5.92, 37.7], [-2.16, 7.36, 36.67], [-4.76, 8.56, 36.48], [-6.73, 4.12, 36.47], [-5.74, 6.34, 35.56], [-4.31, 4.32, 35.56], [-0.97, 8.19, 34.5], [-3.34, 6.52, 34.5], [-3.59, 9.39, 34.33], [-5.64, 7.94, 33.44], [-5.85, 4.74, 33.44], [-2.88, 8.37, 31.99], [-8.61, 4.31, 31.99], [-4.57, 2.62, 31.99], [-4.05, 6.01, 31.99], [-5.84, 4.74, 30.55], [-5.63, 7.93, 30.56], [-3.6, 9.38, 29.7], [-3.31, 6.53, 29.44], [-1.0, 8.18, 29.44], [-4.31, 4.31, 28.46], [-5.74, 6.31, 28.48], [-6.76, 4.1, 27.51], [-4.77, 8.51, 27.54], [-2.18, 7.36, 27.06], [-4.28, 5.81, 26.38], [-4.34, 2.8, 26.4]], "relaxed_positions_A": [[-8.61, 5.62, 7.76], [-6.46, 10.49, 7.03], [-6.46, 9.14, 9.29], [-8.61, 7.61, 9.4], [-8.61, 12.16, 11.55], [-6.45, 10.63, 11.5], [-6.45, 9.13, 13.67], [-8.61, 7.61, 13.67], [-8.61, 6.09, 15.82], [-6.45, 10.65, 15.82], [-6.45, 9.13, 17.97], [-8.61, 7.61, 17.97], [-8.57, 6.04, 20.08], [-6.46, 10.71, 20.01], [-6.45, 9.13, 22.07], [-8.54, 7.59, 22.23], [-8.95, 8.31, 24.84], [-6.13, 10.87, 24.01], [-4.31, 5.62, 7.76], [-6.46, 4.4, 7.03], [-6.46, 3.06, 9.29], [-4.31, 7.61, 9.4], [-8.61, 6.07, 11.55], [-6.45, 4.55, 11.5], [-2.15, 9.13, 13.67], [-4.3, 7.61, 13.67], [-4.3, 6.09, 15.82], [-6.45, 4.56, 15.82], [-2.15, 9.13, 17.97], [-4.3, 7.61, 17.97], [-4.31, 6.11, 20.17], [-6.42, 4.54, 20.18], [-6.47, 3.09, 22.4], [-4.28, 7.61, 22.42], [-5.37, 8.14, 24.85], [-6.29, 4.55, 24.76], [-8.61, 11.7, 7.76], [2.15, 4.4, 7.03], [2.15, 3.06, 9.29], [-0.0, 1.53, 9.4], [0.0, 6.07, 11.55], [2.15, 4.55, 11.5], [2.15, 3.04, 13.67], [0.0, 1.52, 13.67], [0.0, 0.0, 15.82], [2.15, 4.56, 15.82], [2.15, 3.04, 17.97], [0.0, 1.52, 17.97], [-0.01, 0.03, 20.15], [2.12, 4.64, 19.99], [-10.72, 8.92, 21.83], [0.03, 1.49, 22.32], [-12.64, 6.27, 24.73], [2.3, 4.64, 23.78], [-0.01, 5.62, 7.76], [-2.15, 4.4, 7.03], [-2.15, 3.06, 9.29], [-0.0, 7.61, 9.4], [-4.3, 6.07, 11.55], [-2.15, 4.55, 11.5], [-2.15, 3.04, 13.67], [0.0, 7.61, 13.67], [0.0, 6.09, 15.82], [-2.15, 4.56, 15.82], [-2.15, 3.04, 17.97], [0.0, 7.61, 17.97], [-0.05, 6.13, 20.17], [-2.17, 4.57, 20.16], [-2.17, 2.95, 22.24], [-0.05, 7.56, 22.41], [0.7, 6.58, 24.84], [-2.34, 4.05, 24.77], [1.43, 2.27, 38.96], [-10.05, 6.33, 38.94], [-8.89, 8.67, 39.08], [-12.63, 6.02, 39.08], [-7.29, 6.75, 37.74], [-7.06, 9.96, 37.74], [-9.32, 5.31, 36.71], [-11.92, 6.52, 36.52], [-9.6, 8.16, 36.51], [-8.61, 10.38, 35.6], [-7.17, 8.36, 35.6], [-8.14, 6.15, 34.54], [-6.21, 10.56, 34.54], [-10.76, 7.34, 34.37], [-8.51, 11.98, 33.48], [-8.72, 8.78, 33.48], [-10.04, 6.33, 32.03], [1.43, 2.27, 32.03], [-7.43, 6.66, 32.03], [-6.91, 10.05, 32.03], [-8.72, 8.8, 30.58], [-8.5, 11.97, 30.57], [-10.76, 7.33, 29.7], [-6.19, 10.58, 29.49], [-8.16, 6.13, 29.49], [-7.17, 8.34, 28.52], [-8.6, 10.38, 28.49], [-9.57, 8.17, 27.52], [-11.96, 6.52, 27.5], [-9.34, 5.32, 27.21], [-7.11, 9.84, 26.4], [-7.19, 6.82, 26.46], [-1.44, 6.33, 38.96], [-0.01, 4.3, 38.94], [1.15, 6.64, 39.08], [-2.59, 3.99, 39.08], [2.75, 4.72, 37.74], [-1.32, 1.84, 37.74], [0.72, 3.28, 36.71], [-1.88, 4.49, 36.52], [0.44, 6.14, 36.51], [-2.87, 2.27, 35.6], [2.87, 6.33, 35.6], [1.9, 4.12, 34.54], [-0.47, 2.45, 34.54], [-0.72, 5.31, 34.37], [-2.77, 3.87, 33.48], [1.33, 6.76, 33.48], [-0.0, 4.3, 32.03], [-1.44, 6.33, 32.03], [2.61, 4.63, 32.03], [-1.18, 1.94, 32.03], [1.33, 6.77, 30.58], [-2.77, 3.87, 30.57], [-0.7, 5.31, 29.72], [-0.45, 2.47, 29.48], [1.89, 4.1, 29.49], [2.87, 6.34, 28.52], [-2.87, 2.3, 28.51], [0.48, 6.17, 27.55], [-1.87, 4.51, 27.55], [0.73, 3.27, 27.17], [-1.46, 1.79, 26.47], [2.82, 4.82, 26.42], [-8.61, 4.3, 38.96], [-2.88, 8.36, 38.94], [-6.02, 4.61, 39.08], [-5.46, 8.05, 39.08], [-4.42, 2.7, 37.74], [-4.19, 5.9, 37.74], [-2.15, 7.34, 36.71], [-4.75, 8.55, 36.52], [-6.73, 4.11, 36.51], [-5.74, 6.33, 35.6], [-4.31, 4.3, 35.6], [-0.97, 8.18, 34.54], [-3.34, 6.5, 34.54], [-3.59, 9.37, 34.37], [-5.64, 7.92, 33.48], [-5.85, 4.73, 33.48], [-2.87, 8.36, 32.03], [-8.61, 4.3, 32.03], [-4.57, 2.6, 32.03], [-4.05, 5.99, 32.03], [-5.83, 4.73, 30.56], [-5.64, 7.91, 30.57], [-3.61, 9.38, 29.72], [-3.34, 6.53, 29.47], [-0.98, 8.15, 29.46], [-4.31, 4.29, 28.49], [-5.74, 6.29, 28.49], [-6.74, 4.06, 27.53], [-4.78, 8.5, 27.55], [-2.17, 7.33, 27.13], [-4.25, 5.78, 26.4], [-4.34, 2.77, 26.44]], "largest_force_eV_per_A": 0.066}, "notes_on_the_results": {"warnings": ["The joined cell has rearranged, moving an atom of Zn in ZnTe by 2.4 Å, and another search could end elsewhere.", "The crystals have begun to react or mix, and the values include that. These atoms have lost at least half of their shortest bonds to their own crystal, and are bonded to the other: 2 Te of ZnTe (from Zn to Ta)."]}, "run_times": ["structure search with the learned potential PET-MAD and D3 (168 atoms): 325 s on 16 vCPUs (AMD EPYC).", "r²SCAN+rVV10 potentials and edges of a bulk crystal in our DFT code (2 atoms): 4 s on 16 vCPUs (AMD EPYC).", "HSE06 band edges of a bulk crystal in our DFT code (2 atoms): 26 s on 16 vCPUs (Intel Xeon).", "r²SCAN+rVV10 relaxation of a slab in our DFT code, 7 runs (72 to 168 atoms): 76 to 708 s each on 16 vCPUs (AMD EPYC, Intel Xeon).", "r²SCAN+rVV10 single point of a slab in our DFT code, 7 runs (72 to 168 atoms): 52 to 585 s each on 16 vCPUs (AMD EPYC, Intel Xeon)."]}